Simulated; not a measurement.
{"formula": "SrYCuS3", "space_group": "Pnma", "property": "band gap", "method": {"name": "HSE06, without phonons or spin–orbit coupling, but for the values that name the coupling", "program": "dft", "known_error": "In our tests on 80 compounds of Cu or Ag, HSE06 missed the measured gap by 0.35 eV on average, and was usually too narrow."}, "values": {"band_gap_eV": 2.24, "gap_type": "direct", "valence_top_at": "Γ", "conduction_bottom_at": "Γ", "least_direct_gap_eV": 2.24, "band_gap_with_spin_orbit_eV": 2.24}, "structure": {"cell": {"a": 10.267, "b": 3.932, "c": 12.987}, "sites": [["Sr", "4c", 0.2247, 0.25, 0.0018], ["Y", "4c", 0.4832, 0.25, 0.7584], ["Cu", "4c", 0.2659, 0.25, 0.2767], ["S", "4c", 0.0921, 0.25, 0.3903], ["S", "4c", 0.237, 0.25, 0.6741], ["S", "4c", 0.4495, 0.25, 0.3812]], "relaxed_in": "r²SCAN", "starting_structure": "a guess, made by putting other elements into another crystal's structure, and relaxing or resizing it with learned potentials"}, "ground_state": {"method": "r²SCAN", "program": "dft", "energy_above_hull_meV_per_atom": 0, "band_gap_eV": 1.53, "magnetic_order": "none"}, "notes_on_the_results": {"notes": ["Spin–orbit coupling doesn't change the gap in r²SCAN on this structure, and so is taken not to change HSE06's."]}, "run_times": {"this_property": ["HSE06 single point with band energies (24 atoms, 24 k-points, bands at 3 k-points): 28 s on 32 vCPUs (Intel Xeon).", "r²SCAN+SOC single point with band energies (24 atoms, 20 k-points, with a search for the band edges over many further k-points): 27 s on 16 vCPUs (AMD EPYC).", "Together these used 22 vCPU-minutes.", "Of these, the runs added for a study of the band edges with spin–orbit coupling (methods run: r²SCAN+SOC) used 7.2 vCPU-minutes.", "A calculation may also rest on runs that weren't added for it."]}}